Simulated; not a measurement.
{"formula": "Y2MnC2", "space_group": "Pnma", "property": "magnetic ordering temperature, exchange couplings and magnons", "method": {"name": "r²SCAN linear response, with a classical Monte Carlo", "program": "The DFT code and UppASD 6.0.2"}, "notes": ["The spins are turned slightly, with all the electrons free to relax, and the energy is mapped on E = −Σ J e·e over pairs of unit vectors, so a positive J favours parallel spins.", "The response is on a k-mesh of 360 points, with 212 empty bands and a smearing of 0.1 eV.", "The Curie–Weiss temperature is much rougher than an ordering temperature, and can have the wrong sign where couplings compete.", "A coupling's neighbours are the number of such pairs that an atom of its first site has, on average.", "The remaining notes are on the crystal's structure and ground state.", "r²SCAN can give a metal moments that are too large, or that the real one lacks, and can choose the wrong order."], "caution": "Some of these results are doubtful; see the notes after them.", "structure": {"cell": {"a": 6.333, "b": 5.039, "c": 9.783}, "sites": [["Y", "4c", 0.0299, 0.25, 0.217], ["Y", "4c", 0.1844, 0.25, 0.5559], ["Mn", "4c", 0.2293, 0.25, 0.8561], ["C", "4c", 0.3044, 0.25, 0.033], ["C", "4c", 0.4638, 0.25, 0.7399]], "relaxed_in": "r²SCAN", "starting_structure": "a guess, made by putting other elements into another crystal's structure, and relaxing or resizing it with learned potentials"}, "values": {"neel_temperature_K": 237, "mean_field_temperature_K": 559, "curie_weiss_temperature_K": -613, "model_keeps_the_order": true, "magnon_bandwidth_meV": 301, "fastest_magnon_speed_km_per_s": 98, "slowest_magnon_speed_km_per_s": 36, "mean_spins_within_spheres_μB": {"Mn": 1.09}, "chief_couplings": [{"pair": "Mn–Mn", "distance_Å": 3.79, "neighbours": 2, "spins": "opposed", "J_meV": -63.2}, {"pair": "Mn–Mn", "distance_Å": 4.77, "neighbours": 2, "spins": "opposed", "J_meV": -3.5}, {"pair": "Mn–Mn", "distance_Å": 5.04, "neighbours": 2, "spins": "parallel", "J_meV": 14.5}, {"pair": "Mn–Mn", "distance_Å": 5.1, "neighbours": 2, "spins": "opposed", "J_meV": -3.6}, {"pair": "Mn–Mn", "distance_Å": 5.51, "neighbours": 4, "spins": "parallel", "J_meV": -2.3}, {"pair": "Mn–Mn", "distance_Å": 6.33, "neighbours": 2, "spins": "parallel", "J_meV": -8.8}, {"pair": "Mn–Mn", "distance_Å": 10.08, "neighbours": 2, "spins": "parallel", "J_meV": -4.8}]}, "ground_state": {"method": "r²SCAN", "program": "dft", "energy_above_hull_meV_per_atom": 24, "magnetic_order": "antiferromagnetic"}, "notes_on_the_results": {"notes": ["With all its spins parallel, the crystal lies 31 meV per spin above this order in r²SCAN, which is far less than in the model. So its spins don't follow the model, and none of these values can be relied on.", "In this calculation it is a metal.", "All of one atom's couplings add up to: Mn +145 meV. In such a sum each counts as positive where it favours this order. The model fades them out between 7 and 14 Å, and each sum is of the faded ones, though the chief couplings are given whole. In the model, parallel spins lie 152 meV per spin above this order, with the structure held.", "In the model this order is stable against every small turn, so no spiral, canting or other order lies lower.", "Moments this small change their size as they turn, which the model leaves out, so the temperatures may be wrong by a factor of two or more.", "The magnons are from linear spin-wave theory without anisotropy. The higher magnons would be broadened by the electrons' spin flips. The model holds these small moments at a fixed size, so its magnons may be far off."]}, "run_times": {"this_property": ["r²SCAN single point (20 atoms, 48 k-points, spin-polarised, light settings): 32 s on 4 vCPUs (AMD EPYC).", "r²SCAN single point with exchange couplings (20 atoms, 360 k-points, spin-polarised): 47 min on 32 vCPUs (AMD EPYC).", "UppASD, classical Heisenberg Monte Carlo temperature scan with the model's ground state and spin waves (4 spins and 292 couplings per cell, supercells of some thousands of spins): 34 s on 16 vCPUs (Intel Xeon).", "Together these used 25 vCPU-hours."]}}